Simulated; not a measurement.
{"formula": "SbSiSe3", "space_group": "R-3", "property": "Seebeck coefficient against doping and temperature", "of": {"carriers": "holes"}, "method": {"name": "Boltzmann equation at a constant relaxation time, on HSE06's bands with spin–orbit coupling, as our own script fitted them to its levels and r²SCAN's", "program": "The DFT code and BoltzTraP2 26.3.1", "known_error": "In our tests on 16 doped crystals with gaps under 1 eV in r²SCAN, it missed 66 measured coefficients by 20 μV/K in the median, and nine in ten by under 70."}, "notes": ["BoltzTraP2 interpolated the bands from 220 k-points that symmetry leaves distinct, and misses further points near the edges by about 1 meV.", "Each mass is that of one parabolic band with as many holes and the same conductivity or Seebeck coefficient. Those are of the holes alone, and count the undoped crystal's own among them.", "The values without an axis are for grains of all orientations side by side.", "While one sign of carrier conducts, the coefficient depends on how the relaxation time changes with energy, and not on its length. The second set of values has scattering in proportion to the density of states, which in doped crystals missed measurements by more, nearly always falling short, and sometimes had the wrong sign.", "The highest power factor is sought among the dopings of 10¹⁷ to 10²¹ per cm³ that give the coefficient the carriers' own sign, and leave the Fermi level within 0.5 eV of the gap.", "Doping only moves the Fermi level in the static crystal's bands, which is crude at 10²¹ per cm³. Phonon drag and polarons are left out, and whether the crystal can be so doped or so heated isn't calculated.", "The remaining notes are on the crystal's structure and ground state.", "Without spin–orbit coupling, a narrow gap in r²SCAN+rVV10 of a compound of Sb, Te, Hg or Tl can be too wide as well as too narrow."], "caution": "Some of these results are doubtful; see the notes after them.", "structure": {"cell": {"a": 6.701, "c": 20.375}, "sites": [["Sb", "6c", 0, 0, 0.1663], ["Si", "6c", 0, 0, 0.4439], ["Se", "18f", 0.0004, 0.3259, 0.5902]], "relaxed_in": "r²SCAN+rVV10", "starting_structure": "a guess, made by putting other elements into a known structure and scaling its cell"}, "values": {"net_doping_per_cm3": [1e+18, 1e+19, 1e+20, 1e+21], "seebeck_coefficient_microvolt_per_K": {"300 K": [464, 269, 104, 31], "600 K": [557, 360, 176, 61], "900 K": [548, 417, 228, 88]}, "seebeck_coefficient_with_scattering_by_density_of_states_microvolt_per_K": {"300 K": [417, 225, 70, 6], "600 K": [504, 309, 128, 14], "900 K": [289, 355, 169, 28]}, "seebeck_coefficient_by_axis_microvolt_per_K": {"a": {"300 K": [493, 297, 123, 35], "600 K": [587, 389, 200, 70], "900 K": [527, 444, 252, 101]}, "c": {"300 K": [448, 254, 89, 23], "600 K": [535, 338, 155, 45], "900 K": [570, 391, 202, 64]}}, "conductivity_over_relaxation_time_1e18_per_ohm_m_s": {"300 K": [0.049, 0.49, 4.7, 40], "600 K": [0.047, 0.47, 4.6, 40], "900 K": [0.048, 0.45, 4.4, 38]}, "conductivity_over_relaxation_time_by_axis_1e18_per_ohm_m_s": {"a": {"300 K": [0.025, 0.26, 3.1, 38], "600 K": [0.03, 0.31, 3.3, 38], "900 K": [0.037, 0.33, 3.5, 37]}, "c": {"300 K": [0.098, 0.96, 7.9, 45], "600 K": [0.081, 0.8, 7.1, 43], "900 K": [0.071, 0.68, 6.3, 41]}}, "undoped_seebeck_coefficient_microvolt_per_K": {"600 K": -345, "900 K": -177}, "undoped_seebeck_coefficient_with_scattering_by_density_of_states_microvolt_per_K": {"600 K": -704, "900 K": -447}, "undoped_seebeck_coefficient_by_axis_microvolt_per_K": {"a": {"600 K": -569, "900 K": -340}, "c": {"600 K": 314, "900 K": 284}}, "undoped_conductivity_over_relaxation_time_1e18_per_ohm_m_s": {"600 K": 0.00067, "900 K": 0.021}, "undoped_conductivity_over_relaxation_time_by_axis_1e18_per_ohm_m_s": {"a": {"600 K": 0.00075, "900 K": 0.023}, "c": {"600 K": 0.00051, "900 K": 0.016}}, "undoped_carriers_of_each_sign_per_cm3": {"600 K": 3900000000000000.0, "900 K": 1.6e+17}, "fermi_level_below_the_valence_band_top_eV": {"300 K": [-0.08, -0.01, 0.09, 0.39], "600 K": [-0.21, -0.08, 0.06, 0.38], "900 K": [-0.36, -0.18, 0.02, 0.36]}, "conductivity_mass_in_electron_masses": {"300 K": [0.57, 0.58, 0.6, 0.7], "600 K": [0.6, 0.6, 0.61, 0.71], "900 K": [0.62, 0.63, 0.64, 0.74]}, "seebeck_mass_in_electron_masses": {"300 K": [0.79, 0.79, 0.81, 1.0], "600 K": [0.82, 0.82, 0.84, 1.0], "900 K": [0.86, 0.86, 0.88, 1.0]}, "highest_power_factor_over_relaxation_time_1e10_W_per_m_K2_s": {"300 K": 5.1, "600 K": 15, "900 K": 30}, "doping_at_that_power_factor_per_cm3": {"300 K": 7e+19, "600 K": 3e+20, "900 K": 6e+20}, "seebeck_coefficient_at_that_power_factor_microvolt_per_K": {"300 K": 126, "600 K": 117, "900 K": 112}, "gap_of_these_bands_eV": 0.89}, "ground_state": {"method": "r²SCAN+rVV10", "program": "dft", "energy_above_hull_meV_per_atom": 24, "magnetic_order": "none"}, "notes_on_the_results": {"notes": ["The bands are r²SCAN's, corrected by a fit to HSE06's own levels at 34 k-points. Near the edges the fit misses a point that is left out of it by about 1 meV, on average.", "The bands have a gap of 0.89 eV, against a gap of 0.67 eV in r²SCAN with spin–orbit coupling. HSE06 was made self-consistent on a thin k-mesh, which can widen a narrow gap by about 0.05 eV.", "Within 0.3 eV of their top, the valence bands have maxima at the zone-boundary point k = (0, 0, 1.5) (one valley). Here k is in the reciprocal axes of the conventional cell. Valleys with a barrier of under 15 meV between them count as one.", "The undoped crystal's own electrons and holes change the coefficient by 10 μV/K or more up to 10¹⁸ per cm³ at 900 K, and the second set's often at heavier doping and lower temperature too. Those values hang on the gap, and on giving electrons and holes the same relaxation time.", "The undoped values hang on the gap, and the coefficient above all on the assumption that electrons and holes have the same relaxation time. At 600 K they hold only for a perfect crystal, since a real one's defects can outnumber so few carriers. At 300 K the gap is too wide for the sums to give them."]}, "run_times": {"this_property": ["r²SCAN single point, 2 runs (10 atoms): 8 s (50 k-points) and 17 s (196 k-points) on 4 vCPUs (AMD EPYC).", "r²SCAN single point with band energies (10 atoms, 98 k-points, bands at 90 k-points): 10 s on 16 vCPUs (AMD EPYC).", "r²SCAN single point with band energies (10 atoms, 98 k-points, bands at 26 k-points): 13 s on 4 vCPUs (AMD EPYC).", "r²SCAN+SOC single point with band energies, 6 runs (10 atoms, 81 k-points): from 11 s (bands at 4 k-points) to 42 s (bands at 97 k-points) on 16 vCPUs (AMD EPYC), summing to 2.4 min.", "Gaussian-process model of a hybrid's correction to the bands, 3 runs: 1 to 2 s each on 4 vCPUs (AMD EPYC), summing to 5 s.", "HSE06+SOC single point with band energies, 2 runs (10 atoms, 16 k-points, light settings): 2.2 min (bands at 12 k-points) and 3.4 min (bands at 18 k-points) on 16 vCPUs (AMD EPYC).", "BoltzTraP2, band interpolation and Boltzmann transport (10 atoms, 5 bands, 220 irreducible k-points): 6 s on 4 vCPUs (AMD EPYC).", "BoltzTraP2, band interpolation and search for valleys (10 atoms, 5 bands, 220 irreducible k-points): 3 s on 4 vCPUs (AMD EPYC).", "Together these used 2.2 vCPU-hours."]}}